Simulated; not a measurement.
{"material": "P4/mmm PdHg(101) on R-3 CaPdF₆(01-12)", "family": "metals on semiconductors and insulators", "design": {"substrate": "CaPdF6", "film": "PdHg", "fit": 1}, "method": "One abrupt interface between two stoichiometric slabs in vacuum, at 0 K, with the film strained to the substrate. Indices are on the axes of each space group's standard setting. Each crystal was relaxed beforehand in r²SCAN+rVV10 in VASP. The learned potential PET-MAD ranked its faces and endings, and with D3 chose the arrangement, and but for magnetic metals and some other magnets set the film's thinning and inner displacements and each slab's far face, which DFT holds as they are. r²SCAN+rVV10 in our DFT code (PAW, 480 eV, dipole correction) relaxed up to 6 Å on each side of the interface, and the same atoms of each slab alone, for up to three pairs of endings. The values are those of the pair with the highest work of separation less the cost of its two cuts, which is the potential's less what the bare slabs gain in DFT. Band edges are those of the unstrained bulk crystals in HSE06, plus any spin–orbit shift from r²SCAN in VASP, lined up by the atoms' potentials in each slab's middle, and followed to the interface along any field there.", "check_against_measurements": {"summary": "The barriers were compared with published measurements on 249 pairs, whatever face was measured and with a pair's two barriers related by its measured gap, and were 0.45 eV off for electrons and 0.53 for holes (root mean square), with the largest misses on wide gaps. Their differences between two substrates under one metal beat predicting none, though for electrons only narrowly without the gaps of over 5 eV, but those between two metals on one substrate didn't: they were 0.44 eV off against 0.38, though 70% of those measured at 0.2 eV or more had the right sign. The works were compared with those of 62 pairs, mostly from liquid drops on ceramics or glass and then raised by 28% (the median by which the solid metals' calculated surface energies exceed their liquids' measured surface tensions), and were 0.76 J/m² too high on average, most of all on nitrides, SiC and diamond, and their differences were worse than predicting none (1.04 against 0.54 J/m²). The dipole is unchecked. Where two metals' barriers were calculated to differ by 0.65 eV or more, the measured difference was typically a third of that, so a ranking of metals is the calculation's, and may not hold in real contacts. The 25 electron barriers that were calculated at 0.6 eV or less, with 1.5 eV or more for holes, were 0.5 eV too low on average. About a fifth of the library was added after this comparison: most of its magnets, ordered alloys and semimetals, every crystal of over 24 atoms, and those with Pr, Nd or a noble gas. Eleven electron barriers with those metals, seven of them Cr's, were then 0.77 eV off, or 0.43 without Cr on BN, which was 2.2 eV too low. Three more were stopped unfinished.", "properties": {"electron barrier": {"bar": "missed, with an error in a change of substrate of 0.63 eV, against a bar of 0.40 and 1.31 for predicting no change", "least_change_taken_as_resolved": "0.65 eV"}, "hole barrier": {"bar": "missed, with an error in a change of substrate of 0.80 eV, against a bar of 0.40 and 1.71 for predicting no change", "least_change_taken_as_resolved": "0.8 eV"}}, "failed": {"a barrier's change between two metals on one substrate": "an error of 0.44 eV, against a bar of 0.40 and 0.38 for predicting no change", "work of separation": "an error in a change of 1.04 J/m², against a bar of 0.45 and 0.54 for predicting no change"}}, "known_limit": "Against measurements of liquid metals on crystals with a gap, this method's works of separation did worse than predicting no change. They are those of ideal, clean faces, and can be many times the measured ones, above all on diamond, SiC and nitrides. Our DFT code often warns that a k-mesh, which is shifted off Γ, lacks the crystal's symmetry. For 107 bulk crystals with that warning, the HSE06 gaps were within 0.1 eV of VASP's. Its effect on the slabs is untested.", "warnings": ["Nothing tests how far the two crystals would react in time, or whether this interface could be grown. Other faces, endings or oxygen contents can give very different values."], "caution": "Some of these results are doubtful; see the notes after them.", "substrate": {"formula": "CaPdF6", "space_group": "R-3", "lattice_lengths_A": [5.058, 5.058, 14.7], "face": "(01-12)", "cells_in_the_ending": 1, "outer_planes_before_relaxing": "F, F₂ at 1.0 Å, CaPd at 1.7 Å, F₂ at 2.3 Å", "on_the_relaxed_bare_face": "each element's outermost atom lies at a depth of 0.0 Å for F, 1.3 Å for Pd and 1.4 Å for Ca", "hse06_gap_eV": 4.43, "r2scan_rvv10_gap_without_spin_orbit_coupling_eV": 2.65, "spin_orbit_coupling_included": true, "bare_ionisation_energy_eV": 10.04, "bare_electron_affinity_eV": 5.6}, "film": {"formula": "PdHg", "space_group": "P4/mmm", "lattice_lengths_A": [3.03, 3.03, 3.791], "face": "(101)", "cells_in_the_ending": 1, "outer_planes_before_relaxing": "PdHg, PdHg at 2.4 Å", "on_the_relaxed_bare_face": "each element's outermost atom lies at a depth of 0.0 Å for Hg and 0.3 Å for Pd", "note": "The lattice lengths are the unstrained crystal's, and the bare levels the strained film's.", "bare_work_function_eV": 4.74}, "fit": "4 cells of PdHg(101) on 2 of CaPdF₆(01-12), with [1-1-1] along [01-1-1], in 57.7 Å² and 120 atoms; the film is strained by +2.6% and −4.3% in the plane and +1.4% along its normal", "values": {"electron_barrier_eV": 0.88, "hole_barrier_eV": 3.55, "work_of_separation_J_per_m2": 1.1, "shortest_distance_across_A": 2.19, "interface_dipole_eV": -1.75}, "standard_errors": {}, "definitions": {"electron_barrier_eV": "The substrate's conduction edge less the Fermi level.", "hole_barrier_eV": "The Fermi level less the substrate's valence edge.", "work_of_separation_J_per_m2": "The energy to part the interface into two relaxed slabs, with the film still strained.", "shortest_distance_across_A": "The shortest distance between an atom of the substrate and one of the film.", "interface_dipole_eV": "How far joining raises the film's levels against the substrate's, from where a common vacuum level puts them."}, "search": ["the learned potential PET-MAD, with D3's dispersion, relaxed 32 placings, and has a work of separation of 1.04 J/m² for this one", "CaPdF₆ ends, before relaxing and in one cell of its face, in F, F₂ at 1.0 Å, CaPd at 1.7 Å, F₂ at 2.3 Å", "PdHg ends, before relaxing and in one cell of its face, in PdHg, PdHg at 2.4 Å", "PdHg's (101) is (111) on the fcc-like axes that are often used for it"], "other_endings": [], "bonding": "shortest distance across 2.19 Å (Pd–F, the film's atom first); contacts within 1.17 times their covalent radii and 0.7 Å of both atoms' shortest: Pd–F 3.5 per nm² at 2.19–2.26 Å, Hg–Pd 1.7 per nm² at 3.07 Å", "structure": {"cell_A": [[0.0, 5.704, 0.0], [-10.116, 0.0, 0.0], [0.0, 0.0, 43.2]], "symbols": "F F F Ca Pd F F F F F F Ca Pd F F F F F F Ca Pd F F F F F F Ca Pd F F F F F F Ca Pd F F F F F F Ca Pd F F F F F F Ca Pd F F F F F F Ca Pd F F F F F F Ca Pd F F F F F F Ca Pd F F F Pd Hg Pd Hg Pd Hg Pd Hg Pd Hg Pd Hg Pd Hg Pd Hg Pd Hg Pd Hg Pd Hg Pd Hg Pd Hg Pd Hg Pd Hg Pd Hg Pd Hg Pd Hg Pd Hg Pd Hg", "substrate_atoms": 80, "positions_from_the_learned_potential_A": [[-1.62, 5.68, 6.58], [-4.02, 0.58, 7.59], [-3.2, 3.66, 7.57], [-4.96, 2.44, 8.34], [-2.48, 5.33, 8.21], [-1.78, 1.29, 8.85], [-0.94, 4.36, 8.82], [-3.33, 4.96, 9.92], [-4.17, 2.14, 10.37], [-1.53, 2.76, 11.36], [-0.69, 0.16, 11.41], [-2.53, 4.68, 12.03], [-5.06, 1.83, 12.03], [-4.37, 3.51, 12.65], [-3.51, 0.91, 12.69], [-0.86, 1.52, 13.72], [-1.67, 4.38, 14.11], [-4.07, 4.99, 15.14], [-3.22, 2.39, 15.18], [-5.06, 1.22, 15.8], [-2.53, 4.07, 15.8], [-1.84, 0.04, 16.41], [-0.99, 3.15, 16.46], [-3.38, 3.76, 17.48], [-4.2, 0.92, 17.87], [-1.54, 1.53, 18.9], [-0.69, 4.64, 18.95], [-2.52, 3.46, 19.5], [-5.08, 0.61, 19.55], [-4.31, 2.26, 20.21], [-3.65, 5.26, 20.43], [-1.0, 0.38, 21.17], [-1.33, 3.46, 21.94], [-3.53, 3.7, 23.45], [-2.94, 1.17, 22.55], [-4.67, 5.43, 22.74], [-2.0, 2.53, 23.54], [-1.06, 3.96, 24.56], [-0.5, 1.34, 23.84], [-2.79, 1.59, 25.09], [-6.68, 5.68, 6.58], [-9.08, 0.58, 7.59], [-8.26, 3.66, 7.57], [-10.02, 2.44, 8.34], [-7.54, 5.33, 8.21], [-6.84, 1.29, 8.85], [-6.0, 4.36, 8.82], [-8.38, 4.96, 9.92], [-9.23, 2.14, 10.37], [-6.59, 2.76, 11.36], [-5.75, 0.16, 11.41], [-7.59, 4.68, 12.03], [0.0, 1.83, 12.03], [-9.43, 3.51, 12.65], [-8.57, 0.91, 12.69], [-5.91, 1.52, 13.72], [-6.73, 4.38, 14.11], [-9.13, 4.99, 15.14], [-8.28, 2.39, 15.18], [0.0, 1.22, 15.8], [-7.59, 4.07, 15.8], [-6.9, 0.04, 16.41], [-6.04, 3.15, 16.46], [-8.44, 3.76, 17.48], [-9.26, 0.92, 17.87], [-6.6, 1.53, 18.9], [-5.75, 4.64, 18.95], [-7.58, 3.46, 19.52], [-0.02, 0.62, 19.55], [-9.4, 2.27, 20.23], [-8.72, 5.28, 20.45], [-6.06, 0.28, 21.17], [-6.54, 3.04, 21.65], [-8.7, 3.45, 23.15], [-7.94, 0.84, 22.97], [-9.83, 5.24, 22.71], [-7.07, 2.51, 23.45], [-6.2, 4.18, 24.05], [-5.47, 1.5, 23.88], [-7.61, 2.11, 25.29], [-4.47, 4.27, 36.36], [-4.46, 1.44, 36.62], [-5.49, 2.58, 34.09], [-2.94, 4.02, 34.07], [-3.95, 5.19, 31.71], [-3.95, 2.34, 31.71], [-4.96, 3.53, 29.34], [-2.42, 4.96, 29.35], [-3.47, 0.4, 27.08], [-3.53, 3.28, 26.9], [-1.94, 2.84, 36.36], [-1.93, 0.01, 36.62], [-2.96, 1.15, 34.09], [-0.41, 2.6, 34.07], [-1.42, 3.77, 31.71], [-1.42, 0.92, 31.71], [-2.42, 2.13, 29.32], [-10.03, 3.53, 29.35], [-0.98, 4.58, 26.98], [-0.91, 1.73, 26.9], [-9.53, 1.41, 36.36], [-9.51, 4.29, 36.62], [-0.43, 5.43, 34.09], [-8.0, 1.17, 34.07], [-9.01, 2.34, 31.71], [-9.01, 5.19, 31.71], [-10.01, 0.69, 29.34], [-7.5, 2.06, 29.36], [-8.55, 3.19, 27.11], [-8.61, 0.22, 26.86], [-7.0, 5.69, 36.36], [-6.98, 2.86, 36.62], [-8.02, 4.0, 34.09], [-5.47, 5.45, 34.07], [-6.48, 0.92, 31.71], [-6.48, 3.77, 31.71], [-7.47, 4.94, 29.32], [-4.97, 0.65, 29.36], [-5.96, 1.81, 27.09], [-6.03, 4.67, 26.76]], "relaxed_positions_A": [[-1.62, 5.68, 6.58], [-4.02, 0.58, 7.59], [-3.2, 3.66, 7.57], [-4.96, 2.44, 8.34], [-2.48, 5.33, 8.21], [-1.78, 1.29, 8.85], [-0.94, 4.36, 8.82], [-3.33, 4.96, 9.92], [-4.17, 2.14, 10.37], [-1.53, 2.76, 11.36], [-0.69, 0.16, 11.41], [-2.53, 4.68, 12.03], [-5.06, 1.83, 12.03], [-4.37, 3.51, 12.65], [-3.51, 0.91, 12.69], [-0.86, 1.52, 13.72], [-1.67, 4.38, 14.11], [-4.07, 4.99, 15.14], [-3.22, 2.39, 15.18], [-5.06, 1.22, 15.8], [-2.53, 4.07, 15.8], [-1.84, 0.04, 16.41], [-0.99, 3.15, 16.46], [-3.38, 3.76, 17.48], [-4.2, 0.92, 17.87], [-1.54, 1.53, 18.9], [-0.69, 4.64, 18.95], [-2.43, 3.45, 19.7], [-5.06, 0.6, 19.57], [-4.31, 2.24, 20.22], [-3.6, 5.33, 20.36], [-0.97, 0.63, 21.18], [-1.51, 3.75, 21.67], [-3.63, 3.27, 23.5], [-2.67, 0.61, 23.21], [-4.62, 5.21, 22.99], [-1.99, 2.31, 23.92], [-1.16, 4.02, 24.61], [-0.36, 1.25, 24.3], [-4.35, -0.42, 25.22], [-6.68, 5.68, 6.58], [-9.08, 0.58, 7.59], [-8.26, 3.66, 7.57], [-10.02, 2.44, 8.34], [-7.54, 5.33, 8.21], [-6.84, 1.29, 8.85], [-6.0, 4.36, 8.82], [-8.38, 4.96, 9.92], [-9.23, 2.14, 10.37], [-6.59, 2.76, 11.36], [-5.75, 0.16, 11.41], [-7.59, 4.68, 12.03], [0.0, 1.83, 12.03], [-9.43, 3.51, 12.65], [-8.57, 0.91, 12.69], [-5.91, 1.52, 13.72], [-6.73, 4.38, 14.11], [-9.13, 4.99, 15.14], [-8.28, 2.39, 15.18], [0.0, 1.22, 15.8], [-7.59, 4.07, 15.8], [-6.9, 0.04, 16.41], [-6.04, 3.15, 16.46], [-8.44, 3.76, 17.48], [-9.26, 0.92, 17.87], [-6.6, 1.53, 18.9], [-5.75, 4.64, 18.95], [-7.58, 3.48, 19.56], [-0.02, 0.64, 19.54], [-9.43, 2.32, 20.12], [-8.67, 5.35, 20.31], [-5.92, 0.23, 21.23], [-6.66, 2.95, 21.55], [-8.87, 3.48, 22.97], [-8.22, 0.83, 22.75], [-10.32, 5.15, 22.85], [-7.31, 2.42, 23.31], [-6.42, 4.02, 23.99], [-5.76, 1.37, 23.78], [-7.89, 2.03, 25.13], [-4.54, 4.14, 36.18], [-4.52, 1.31, 36.45], [-5.55, 2.45, 33.91], [-3.01, 3.9, 33.89], [-4.02, 5.07, 31.53], [-4.02, 2.22, 31.53], [-4.99, 3.42, 29.11], [-2.49, 4.84, 29.18], [-3.38, 0.49, 26.97], [-3.53, 3.18, 26.59], [-2.01, 2.71, 36.18], [-1.99, -0.11, 36.45], [-3.03, 1.03, 33.91], [-0.48, 2.47, 33.89], [-1.49, 3.64, 31.53], [-1.49, 0.79, 31.53], [-2.48, 2.01, 29.17], [-10.09, 3.43, 29.21], [-1.0, 4.58, 26.89], [-0.95, 1.72, 26.75], [-9.6, 1.29, 36.18], [-9.58, 4.17, 36.45], [-0.5, 5.3, 33.91], [-8.06, 1.05, 33.89], [-9.07, 2.22, 31.53], [-9.07, 5.07, 31.53], [-10.07, 0.59, 29.17], [-7.53, 1.96, 29.19], [-8.61, 3.13, 26.96], [-8.63, 0.18, 26.76], [-7.07, 5.57, 36.18], [-7.05, 2.74, 36.45], [-8.08, 3.88, 33.91], [-5.54, 5.33, 33.89], [-6.55, 0.79, 31.53], [-6.55, 3.64, 31.53], [-7.52, 4.84, 29.17], [-5.02, 0.54, 29.18], [-5.98, 1.7, 26.9], [-6.15, 4.49, 26.67]], "largest_force_eV_per_A": 0.031}, "notes_on_the_results": {"warnings": ["Alone, the slab of CaPdF₆ carries a field, by which its bare levels were moved 0.12 eV.", "The joined cell has rearranged, moving an atom of F in CaPdF₆ by 3.1 Å, and another search could end elsewhere.", "The crystals have begun to react or mix, and the values include that. These atoms have lost at least half of their shortest bonds to their own crystal, and are bonded to the other: 1 F of CaPdF₆ (from Pd to Pd).", "Alone, the slab of CaPdF₆ has rearranged, moving an atom of F by 1.4 Å. Its bare levels are that slab's, and the work is measured against it."]}, "run_times": ["structure search with the learned potential PET-MAD and D3 (120 atoms): 232 s on 16 vCPUs (Intel Xeon).", "r²SCAN+rVV10 potentials and edges of a bulk crystal in our DFT code (8 atoms): 11 s on 16 vCPUs (Intel Xeon).", "HSE06 band edges of a bulk crystal in our DFT code (8 atoms): 24 s on 16 vCPUs (AMD EPYC).", "r²SCAN+rVV10 relaxation of a slab in our DFT code, 3 runs (40 to 120 atoms): 92 to 998 s each on 16 vCPUs (Intel Xeon).", "r²SCAN+rVV10 single point of a slab in our DFT code, 3 runs (40 to 120 atoms): 65 to 542 s each on 16 vCPUs (Intel Xeon)."]}